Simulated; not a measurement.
{"series": "Adsorption of SiMe3(NMe2) on hexagonal La₂O₃(0001)", "what_changes": "how the surface is ended", "about": "These values are gathered from the members' own records, and the series may have further members that aren't given here. A pair of members is compared in the methods that have both. The methods disagree on it if two put it in opposite orders, each by more than any stated margin, and it's otherwise too close to tell if one is within that margin. Signs are counted likewise. A percentage is null where the mean size is within the margin. Agreement between methods doesn't show that they're right.", "quantities": [{"quantity": "adsorption energy, in eV", "methods_and_checks": ["Plane-wave PAW DFT, with one adsorbate in a periodic slab's cell. A learned potential proposed the poses, r²SCAN+rVV10 relaxed the best, and the other functionals took its lowest structure, which they relaxed again on metals and left as it was elsewhere, so another form may be lower in them. Each value is for the lowest structure found in which the adsorbate stays whole, counted from the clean slab and the free adsorbate, and is negative for binding. A member that reacted in every start, or in effect in its lowest structure, is missing. Reactions weren't searched for and no barrier was calculated, so a member with no remark on a lower product may be only metastable too. Members can also differ in their cell, as each one's coverage shows, and unlike surfaces in their slab's thickness and in how fully they're ended."], "members": [{"member": "bare hexagonal La₂O₃(0001)", "note": "0.8 per nm²; N bonded to the surface's La at 2.90 Å; its class is unchecked against measurements", "r²SCAN+rVV10": -0.95, "rev-vdW-DF2": -0.78, "RPBE-D3": -0.88, "HSE06-D3": -1.2, "ωB97M-V": -1.01}, {"member": "fluorinated hexagonal La₂O₃(0001), with 15.0 F per nm²", "note": "0.8 per nm²; N bonded to the surface's La at 2.76 Å; counted from a metastable form of the clean slab; its class is unchecked against measurements", "r²SCAN+rVV10": -1.19, "rev-vdW-DF2": -1.01, "RPBE-D3": -1.06, "HSE06-D3": -1.3, "ωB97M-V": -1.24}, {"member": "hydroxylated hexagonal La₂O₃(0001), with 10.0 OH per nm²", "note": "0.8 per nm²; hydrogen-bonded; counted from a metastable form of the clean slab; its class is unchecked against measurements", "r²SCAN+rVV10": -0.79, "rev-vdW-DF2": -0.68, "RPBE-D3": -0.87, "HSE06-D3": -0.97, "ωB97M-V": -0.79}], "agreement": {"margin": 0.05, "all methods": {"on_each_member's_sign": {"agree": 3, "disagree": 0}, "on_each_pair's_order": {"agree": 2, "disagree": 0, "too_close_to_tell": 1}}, "rev-vdW-DF2 against r²SCAN+rVV10": {"on_each_member's_sign": {"agree": 3, "disagree": 0}, "on_each_pair's_order": {"agree": 3, "disagree": 0}, "mean_difference": 0.153, "mean_absolute_difference_as_percent_of_the_mean_size": 15.7, "mean_absolute_difference_in_changes_between_members_as_percent_of_their_mean_size": 17.5}, "RPBE-D3 against r²SCAN+rVV10": {"on_each_member's_sign": {"agree": 3, "disagree": 0}, "on_each_pair's_order": {"agree": 2, "disagree": 0, "too_close_to_tell": 1}, "mean_difference": 0.04, "mean_absolute_difference_as_percent_of_the_mean_size": 9.6, "mean_absolute_difference_in_changes_between_members_as_percent_of_their_mean_size": 52.5}, "HSE06-D3 against r²SCAN+rVV10": {"on_each_member's_sign": {"agree": 3, "disagree": 0}, "on_each_pair's_order": {"agree": 3, "disagree": 0}, "mean_difference": -0.18, "mean_absolute_difference_as_percent_of_the_mean_size": 18.4, "mean_absolute_difference_in_changes_between_members_as_percent_of_their_mean_size": 35.0}, "ωB97M-V against r²SCAN+rVV10": {"on_each_member's_sign": {"agree": 3, "disagree": 0}, "on_each_pair's_order": {"agree": 3, "disagree": 0}, "mean_difference": -0.0367, "mean_absolute_difference_as_percent_of_the_mean_size": 3.8, "mean_absolute_difference_in_changes_between_members_as_percent_of_their_mean_size": 15.0}}}]}